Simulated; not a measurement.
{"series": "Ideal strengths of Os2Al3-type Ru2Al3", "what_changes": "the load", "about": "These values are gathered from the members' own records, and the series may have further members that aren't given here. A pair of members is compared in the methods that have both. The methods disagree on it if two put it in opposite orders, each by more than any stated margin, and it's otherwise too close to tell if one is within that margin. Signs are counted likewise. A percentage is null where the mean size is within the margin. Agreement between methods doesn't show that they're right.", "quantities": [{"quantity": "the peak stress, in GPa", "methods_and_checks": [{"for": ["tension along [0 0 1]", "tension along [1 0 0]", "tension along [1 1 0]"], "about": "The ideal strength is the first peak of the true stress against the engineering strain, along a path that keeps the cell's periodicity and the symmetry that the load leaves. It is an upper bound for a crystal with no defects, and real ones usually fail far below it. Each functional followed its own path in VASP 6.6.1 (a patched build). On the cases calculated so far, the main method missed its check against published measurements, most of them taken from abstracts or at second hand: the limit in tension should be at least the strength of the best whiskers, nanowires and sheets, and was 2.4 times that at the median of 31 axes. But it was over 10% below in 5, mostly fcc metals along [1 1 0], whose measurements are themselves doubtful. Over all, the order was right in 84% of the pairs whose measurements differ by over 30%."}, {"for": ["shear on (0 0 1) along [0 1 0]", "shear on (0 1 0) along [1 0 0]", "shear on (1 1 0) along [1 -1 0]"], "about": "The ideal strength is the first peak of the true stress against the engineering strain, along a path that keeps the cell's periodicity and the symmetry that the load leaves. It is an upper bound for a crystal with no defects, and real ones usually fail far below it. Each functional followed its own path in VASP 6.6.1 (a patched build). On the cases calculated so far, the main method missed its check against published measurements, most of them taken from abstracts or at second hand: a crystal's lowest limit in shear differed from the stress at an indenter's first pop-in by 38% (1.9 GPa) at the median of 22 crystals, and was the higher in 12, and the order was right in 83% of the pairs whose measurements differ by over 30%."}], "members": [{"member": "tension along [0 0 1]", "r2SCAN": 17.6, "PBEsol": 15.8, "RPBE": 14.3}, {"member": "tension along [1 0 0]", "r2SCAN": 24.1, "PBEsol": 20.6, "RPBE": 18.9}, {"member": "tension along [1 1 0]", "note": "In r²SCAN the path becomes unstable at about 9.8% strain and 23.9 GPa, which is 69% of its highest stress, by a soft phonon at q = (0, 0, 1). Beyond that the crystal would leave this path. It may fail there, or turn into a less symmetric form that carries more, which wasn't followed.", "r2SCAN": 34.4, "PBEsol": 33.9, "RPBE": 29.3}, {"member": "shear on (0 0 1) along [0 1 0]", "r2SCAN": 17.8, "PBEsol": 16.9, "RPBE": 14.4}, {"member": "shear on (0 1 0) along [1 0 0]", "note": "In r²SCAN the path becomes unstable at about 22.9% strain and 24.3 GPa, which is 86% of its highest stress, by a soft phonon at q = (0.5, 0.5, 0). Beyond that the crystal would leave this path. It may fail there, or turn into a less symmetric form that carries more, which wasn't followed.", "r2SCAN": 28.3, "PBEsol": 26.8, "RPBE": 23.6}, {"member": "shear on (1 1 0) along [1 -1 0]", "r2SCAN": 17.1, "PBEsol": 14.3, "RPBE": 13.2}], "agreement": {"margin": 0.2, "all methods": {"on_each_member's_sign": {"agree": 6, "disagree": 0}, "on_each_pair's_order": {"agree": 14, "disagree": 0, "too_close_to_tell": 1}}, "PBEsol against r2SCAN": {"on_each_member's_sign": {"agree": 6, "disagree": 0}, "on_each_pair's_order": {"agree": 14, "disagree": 0, "too_close_to_tell": 1}, "mean_difference": -1.83, "mean_absolute_difference_as_percent_of_the_mean_size": 7.9, "mean_absolute_difference_in_changes_between_members_as_percent_of_their_mean_size": 16.8}, "RPBE against r2SCAN": {"on_each_member's_sign": {"agree": 6, "disagree": 0}, "on_each_pair's_order": {"agree": 14, "disagree": 0, "too_close_to_tell": 1}, "mean_difference": -4.27, "mean_absolute_difference_as_percent_of_the_mean_size": 18.4, "mean_absolute_difference_in_changes_between_members_as_percent_of_their_mean_size": 12.3}}}, {"quantity": "the strain at the peak, in per cent", "methods_and_checks": [{"for": ["tension along [0 0 1]", "tension along [1 0 0]", "tension along [1 1 0]"], "about": "The ideal strength is the first peak of the true stress against the engineering strain, along a path that keeps the cell's periodicity and the symmetry that the load leaves. It is an upper bound for a crystal with no defects, and real ones usually fail far below it. Each functional followed its own path in VASP 6.6.1 (a patched build). On the cases calculated so far, the main method missed its check against published measurements, most of them taken from abstracts or at second hand: the limit in tension should be at least the strength of the best whiskers, nanowires and sheets, and was 2.4 times that at the median of 31 axes. But it was over 10% below in 5, mostly fcc metals along [1 1 0], whose measurements are themselves doubtful. Over all, the order was right in 84% of the pairs whose measurements differ by over 30%."}, {"for": ["shear on (0 0 1) along [0 1 0]", "shear on (0 1 0) along [1 0 0]", "shear on (1 1 0) along [1 -1 0]"], "about": "The ideal strength is the first peak of the true stress against the engineering strain, along a path that keeps the cell's periodicity and the symmetry that the load leaves. It is an upper bound for a crystal with no defects, and real ones usually fail far below it. Each functional followed its own path in VASP 6.6.1 (a patched build). On the cases calculated so far, the main method missed its check against published measurements, most of them taken from abstracts or at second hand: a crystal's lowest limit in shear differed from the stress at an indenter's first pop-in by 38% (1.9 GPa) at the median of 22 crystals, and was the higher in 12, and the order was right in 83% of the pairs whose measurements differ by over 30%."}], "members": [{"member": "tension along [0 0 1]", "r2SCAN": 16.2, "PBEsol": 17.5, "RPBE": 17.5}, {"member": "tension along [1 0 0]", "r2SCAN": 12.5, "PBEsol": 11.2, "RPBE": 11.9}, {"member": "tension along [1 1 0]", "note": "In r²SCAN the path becomes unstable at about 9.8% strain and 23.9 GPa, which is 69% of its highest stress, by a soft phonon at q = (0, 0, 1). Beyond that the crystal would leave this path. It may fail there, or turn into a less symmetric form that carries more, which wasn't followed.", "r2SCAN": 25.0, "PBEsol": 27.5, "RPBE": 25.0}, {"member": "shear on (0 0 1) along [0 1 0]", "r2SCAN": 22.9, "PBEsol": 22.8, "RPBE": 21.0}, {"member": "shear on (0 1 0) along [1 0 0]", "note": "In r²SCAN the path becomes unstable at about 22.9% strain and 24.3 GPa, which is 86% of its highest stress, by a soft phonon at q = (0.5, 0.5, 0). Beyond that the crystal would leave this path. It may fail there, or turn into a less symmetric form that carries more, which wasn't followed.", "r2SCAN": 32.4, "PBEsol": 29.8, "RPBE": 31.5}, {"member": "shear on (1 1 0) along [1 -1 0]", "r2SCAN": 18.6, "PBEsol": 17.5, "RPBE": 17.5}], "agreement": {"margin": 2.0, "all methods": {"on_each_member's_sign": {"agree": 6, "disagree": 0}, "on_each_pair's_order": {"agree": 14, "disagree": 0, "too_close_to_tell": 1}}, "PBEsol against r2SCAN": {"on_each_member's_sign": {"agree": 6, "disagree": 0}, "on_each_pair's_order": {"agree": 14, "disagree": 0, "too_close_to_tell": 1}, "mean_difference": -0.217, "mean_absolute_difference_as_percent_of_the_mean_size": 7.0, "mean_absolute_difference_in_changes_between_members_as_percent_of_their_mean_size": 26.3}, "RPBE against r2SCAN": {"on_each_member's_sign": {"agree": 6, "disagree": 0}, "on_each_pair's_order": {"agree": 14, "disagree": 0, "too_close_to_tell": 1}, "mean_difference": -0.533, "mean_absolute_difference_as_percent_of_the_mean_size": 4.5, "mean_absolute_difference_in_changes_between_members_as_percent_of_their_mean_size": 15.1}}}]}